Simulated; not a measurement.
{"material": "P4/mmm NbRu(101) on Fm-3m CeO₂(110)", "family": "metals on semiconductors and insulators", "design": {"substrate": "CeO2", "film": "NbRu", "fit": 1}, "method": "One abrupt interface between two stoichiometric slabs in vacuum, at 0 K, with the film strained to the substrate. Indices are on the axes of each space group's standard setting. Each crystal was relaxed beforehand in r²SCAN+rVV10 in VASP. The learned potential PET-MAD ranked its faces and endings, and with D3 chose the arrangement, and but for magnetic metals and some other magnets set the film's thinning and inner displacements and each slab's far face, which DFT holds as they are. r²SCAN+rVV10 in our DFT code (PAW, 480 eV, dipole correction) relaxed up to 6 Å on each side of the interface, and the same atoms of each slab alone, for up to three pairs of endings. The values are those of the pair with the highest work of separation less the cost of its two cuts, which is the potential's less what the bare slabs gain in DFT. Band edges are those of the unstrained bulk crystals in HSE06, plus any spin–orbit shift from r²SCAN in VASP, lined up by the atoms' potentials in each slab's middle, and followed to the interface along any field there.", "check_against_measurements": {"summary": "The barriers were compared with published measurements on 249 pairs, whatever face was measured and with a pair's two barriers related by its measured gap, and were 0.45 eV off for electrons and 0.53 for holes (root mean square), with the largest misses on wide gaps. Their differences between two substrates under one metal beat predicting none, though for electrons only narrowly without the gaps of over 5 eV, but those between two metals on one substrate didn't: they were 0.44 eV off against 0.38, though 70% of those measured at 0.2 eV or more had the right sign. The works were compared with those of 62 pairs, mostly from liquid drops on ceramics or glass and then raised by 28% (the median by which the solid metals' calculated surface energies exceed their liquids' measured surface tensions), and were 0.76 J/m² too high on average, most of all on nitrides, SiC and diamond, and their differences were worse than predicting none (1.04 against 0.54 J/m²). The dipole is unchecked. Where two metals' barriers were calculated to differ by 0.65 eV or more, the measured difference was typically a third of that, so a ranking of metals is the calculation's, and may not hold in real contacts. The 25 electron barriers that were calculated at 0.6 eV or less, with 1.5 eV or more for holes, were 0.5 eV too low on average. About a fifth of the library was added after this comparison: most of its magnets, ordered alloys and semimetals, every crystal of over 24 atoms, and those with Pr, Nd or a noble gas. Eleven electron barriers with those metals, seven of them Cr's, were then 0.77 eV off, or 0.43 without Cr on BN, which was 2.2 eV too low. Three more were stopped unfinished.", "properties": {"electron barrier": {"bar": "missed, with an error in a change of substrate of 0.63 eV, against a bar of 0.40 and 1.31 for predicting no change", "least_change_taken_as_resolved": "0.65 eV"}, "hole barrier": {"bar": "missed, with an error in a change of substrate of 0.80 eV, against a bar of 0.40 and 1.71 for predicting no change", "least_change_taken_as_resolved": "0.8 eV"}}, "failed": {"a barrier's change between two metals on one substrate": "an error of 0.44 eV, against a bar of 0.40 and 0.38 for predicting no change", "work of separation": "an error in a change of 1.04 J/m², against a bar of 0.45 and 0.54 for predicting no change"}}, "known_limit": "Against measurements of liquid metals on crystals with a gap, this method's works of separation did worse than predicting no change. They are those of ideal, clean faces, and can be many times the measured ones, above all on diamond, SiC and nitrides.", "warnings": ["Nothing tests how far the two crystals would react in time, or whether this interface could be grown. Other faces, endings or oxygen contents can give very different values."], "caution": "Some of these results are doubtful; see the notes after them.", "substrate": {"formula": "CeO2", "space_group": "Fm-3m", "lattice_lengths_A": [5.422, 5.422, 5.422], "face": "(110)", "cells_in_the_ending": 1, "outer_planes_before_relaxing": "CeO₂, CeO₂ at 1.9 Å", "on_the_relaxed_bare_face": "each element's outermost atom lies at a depth of 0.0 Å for O and 0.1 Å for Ce", "hse06_gap_eV": 3.48, "r2scan_rvv10_gap_without_spin_orbit_coupling_eV": 2.23, "spin_orbit_coupling_included": true, "bare_ionisation_energy_eV": 6.05, "bare_electron_affinity_eV": 2.57}, "film": {"formula": "NbRu", "space_group": "P4/mmm", "lattice_lengths_A": [3.039, 3.039, 3.399], "face": "(101)", "cells_in_the_ending": 1, "outer_planes_before_relaxing": "NbRu, NbRu at 2.3 Å", "on_the_relaxed_bare_face": "each element's outermost atom lies at a depth of 0.0 Å for Nb and 0.3 Å for Ru", "note": "The lattice lengths are the unstrained crystal's, and the bare levels the strained film's.", "bare_work_function_eV": 4.45}, "fit": "3 cells of NbRu(101) on 2 of CeO₂(110), with [1-1-1] along [001], in 41.6 Å² and 96 atoms; the film is strained by +3.0% and −2.9% in the plane and +0.2% along its normal", "values": {"electron_barrier_eV": 0.69, "hole_barrier_eV": 2.79, "work_of_separation_J_per_m2": 2.55, "shortest_distance_across_A": 2.08, "interface_dipole_eV": 1.18}, "standard_errors": {"electron_barrier_eV": 0.2, "hole_barrier_eV": 0.2, "interface_dipole_eV": 0.2}, "definitions": {"electron_barrier_eV": "The substrate's conduction edge less the Fermi level.", "hole_barrier_eV": "The Fermi level less the substrate's valence edge.", "work_of_separation_J_per_m2": "The energy to part the interface into two relaxed slabs, with the film still strained.", "shortest_distance_across_A": "The shortest distance between an atom of the substrate and one of the film.", "interface_dipole_eV": "How far joining raises the film's levels against the substrate's, from where a common vacuum level puts them.", "standard_errors": "Rough allowances for tied endings, a field in a slab, charge in r²SCAN's bands or a semimetal's gap on the k-mesh. They aren't statistical, and leave out the method's own error."}, "search": ["the learned potential PET-MAD, with D3's dispersion, relaxed 32 placings, and has a work of separation of 3.09 J/m² for this one", "CeO₂ ends, before relaxing and in one cell of its face, in CeO₂, CeO₂ at 1.9 Å", "NbRu ends, before relaxing and in one cell of its face, in NbRu, NbRu at 2.3 Å"], "other_endings": [], "bonding": "shortest distance across 2.08 Å (Nb–O, the film's atom first); contacts within 1.17 times their covalent radii and 0.7 Å of both atoms' shortest: Nb–O 14.4 per nm² at 2.08–2.42 Å, Ru–O 4.8 per nm² at 2.12–2.14 Å, Ru–Ce 2.4 per nm² at 3.11 Å", "structure": {"cell_A": [[0.0, 5.422, 0.0], [-7.668, 0.0, 0.0], [0.0, 0.0, 44.8]], "symbols": "Ce O O Ce O O Ce O O Ce O O Ce O O Ce O O Ce O O Ce O O Ce O O Ce O O Ce O O Ce O O Ce O O Ce O O Ce O O Ce O O Ce O O Ce O O Ce O O Ce O O Nb Ru Nb Ru Nb Ru Nb Ru Nb Ru Nb Ru Nb Ru Nb Ru Nb Ru Nb Ru Nb Ru Nb Ru Nb Ru Nb Ru Nb Ru Nb Ru Nb Ru Nb Ru", "substrate_atoms": 60, "positions_from_the_learned_potential_A": [[-1.92, 2.71, 6.99], [-3.84, 3.99, 6.87], [-7.67, 1.42, 6.86], [-3.83, 5.42, 8.63], [-1.91, 1.36, 8.74], [-1.92, 4.06, 8.74], [-1.92, 2.71, 10.7], [-3.84, 4.06, 10.65], [-3.83, 1.35, 10.65], [-0.0, 0.0, 12.56], [-1.92, 1.36, 12.56], [-1.92, 4.07, 12.56], [-1.92, 2.71, 14.48], [-0.0, 4.07, 14.48], [-3.83, 1.36, 14.48], [-3.83, 0.0, 16.4], [-1.92, 1.36, 16.4], [-1.92, 4.07, 16.4], [-1.92, 2.71, 18.31], [-3.83, 4.07, 18.31], [-0.0, 1.36, 18.31], [-3.84, 0.0, 20.19], [-1.93, 1.37, 20.27], [-1.93, 4.08, 20.31], [-1.92, 2.71, 22.07], [-3.85, 4.13, 22.47], [-3.82, 1.43, 22.21], [-3.79, 0.29, 24.09], [-1.72, 1.62, 24.27], [-2.16, 4.18, 25.18], [-5.75, 2.71, 6.99], [-0.01, 3.99, 6.87], [-3.83, 1.42, 6.86], [-7.67, 5.42, 8.63], [-5.75, 1.36, 8.74], [-5.75, 4.06, 8.74], [-5.75, 2.71, 10.7], [-0.0, 4.06, 10.65], [-7.67, 1.35, 10.65], [-3.83, 0.0, 12.56], [-5.75, 1.36, 12.56], [-5.75, 4.07, 12.56], [-5.75, 2.71, 14.48], [-3.83, 4.07, 14.48], [0.0, 1.36, 14.48], [0.0, 0.0, 16.4], [-5.75, 1.36, 16.4], [-5.75, 4.07, 16.4], [-5.75, 2.71, 18.31], [0.0, 4.07, 18.31], [-3.83, 1.36, 18.31], [-7.66, 0.01, 20.17], [-5.74, 1.36, 20.29], [-5.74, 4.05, 20.33], [-5.76, 2.67, 22.11], [-7.66, 4.0, 22.36], [-0.01, 1.31, 22.15], [-0.08, 0.02, 23.99], [-5.88, 1.25, 24.31], [-5.41, 4.37, 25.34], [-7.58, 4.23, 37.94], [-2.46, 3.33, 37.72], [-1.19, 2.42, 35.64], [-1.18, 5.13, 35.7], [-7.6, 4.19, 33.39], [-2.49, 3.29, 33.39], [-1.21, 2.39, 31.18], [-1.19, 5.11, 31.12], [-7.61, 4.18, 28.81], [-2.45, 3.29, 28.96], [-1.34, 2.38, 26.12], [-1.21, 5.15, 26.84], [-2.47, 0.61, 37.94], [-5.02, 5.13, 37.72], [-3.74, 4.22, 35.64], [-3.74, 1.52, 35.7], [-2.49, 0.58, 33.39], [-5.04, 5.1, 33.39], [-3.78, 4.17, 31.18], [-3.77, 1.47, 31.12], [-2.47, 0.57, 28.9], [-5.06, 5.06, 28.91], [-3.78, 4.05, 26.61], [-3.72, 1.46, 26.97], [-5.02, 2.42, 37.94], [-7.57, 1.52, 37.72], [-6.3, 0.61, 35.64], [-6.3, 3.32, 35.7], [-5.04, 2.39, 33.39], [-7.6, 1.48, 33.39], [-6.32, 0.57, 31.16], [-6.35, 3.27, 31.1], [-5.08, 2.37, 28.88], [-7.62, 1.47, 28.84], [-6.18, 0.71, 26.41], [-6.48, 3.26, 26.78]], "relaxed_positions_A": [[-1.92, 2.71, 6.99], [-3.84, 3.99, 6.87], [-7.67, 1.42, 6.86], [-3.83, 5.42, 8.63], [-1.91, 1.36, 8.74], [-1.92, 4.06, 8.74], [-1.92, 2.71, 10.7], [-3.84, 4.06, 10.65], [-3.83, 1.35, 10.65], [0.0, 0.0, 12.56], [-1.92, 1.36, 12.56], [-1.92, 4.07, 12.56], [-1.92, 2.71, 14.48], [0.0, 4.07, 14.48], [-3.83, 1.36, 14.48], [-3.83, 0.0, 16.4], [-1.92, 1.36, 16.4], [-1.92, 4.07, 16.4], [-1.92, 2.71, 18.31], [-3.83, 4.07, 18.31], [0.0, 1.36, 18.31], [-3.84, 0.01, 20.2], [-1.92, 1.37, 20.25], [-1.92, 4.08, 20.31], [-1.91, 2.7, 22.08], [-3.84, 4.11, 22.49], [-3.8, 1.4, 22.18], [-3.78, 0.27, 24.06], [-1.74, 1.62, 24.27], [-2.19, 4.14, 25.21], [-5.75, 2.71, 6.99], [-0.01, 3.99, 6.87], [-3.83, 1.42, 6.86], [-7.67, 5.42, 8.63], [-5.75, 1.36, 8.74], [-5.75, 4.06, 8.74], [-5.75, 2.71, 10.7], [-0.0, 4.06, 10.65], [-7.67, 1.35, 10.65], [-3.83, 0.0, 12.56], [-5.75, 1.36, 12.56], [-5.75, 4.07, 12.56], [-5.75, 2.71, 14.48], [-3.83, 4.07, 14.48], [0.0, 1.36, 14.48], [0.0, 0.0, 16.4], [-5.75, 1.36, 16.4], [-5.75, 4.07, 16.4], [-5.75, 2.71, 18.31], [0.0, 4.07, 18.31], [-3.83, 1.36, 18.31], [-7.66, 0.01, 20.18], [-5.74, 1.36, 20.28], [-5.74, 4.06, 20.33], [-5.75, 2.66, 22.12], [-7.65, 4.01, 22.41], [-0.02, 1.32, 22.15], [-0.03, 0.07, 24.0], [-5.82, 1.28, 24.21], [-5.53, 4.37, 25.33], [-7.32, 4.69, 37.99], [-2.2, 3.79, 37.77], [-0.93, 2.88, 35.68], [-0.93, 5.59, 35.75], [-7.34, 4.66, 33.44], [-2.23, 3.75, 33.44], [-1.25, 2.4, 31.26], [-1.24, 5.1, 31.02], [-7.68, 4.14, 28.82], [-2.53, 3.28, 28.92], [-1.41, 2.38, 26.18], [-1.25, 5.17, 26.83], [-2.21, 1.07, 37.99], [-4.76, 5.6, 37.77], [-3.48, 4.69, 35.68], [-3.48, 1.98, 35.75], [-2.23, 1.04, 33.44], [-4.79, 5.56, 33.44], [-3.81, 4.21, 31.28], [-3.83, 1.48, 31.01], [-2.53, 0.56, 28.93], [-5.13, 5.06, 28.9], [-3.86, 4.1, 26.61], [-3.78, 1.45, 26.94], [-4.76, 2.88, 37.99], [-7.32, 1.98, 37.77], [-6.04, 1.07, 35.68], [-6.04, 3.78, 35.75], [-4.79, 2.85, 33.44], [-7.34, 1.94, 33.44], [-6.38, 0.59, 31.24], [-6.39, 3.3, 31.0], [-5.12, 2.39, 28.91], [-7.67, 1.45, 28.85], [-6.26, 0.63, 26.5], [-6.5, 3.17, 26.78]], "largest_force_eV_per_A": 0.07}, "notes_on_the_results": {"warnings": ["The Fermi level has reached r²SCAN's own conduction band, whose carriers hold it back, so the barriers are less sure. The edges are read just behind the relaxed atoms.", "The joined cell has rearranged, moving an atom of O in CeO₂ by 1.3 Å, and another search could end elsewhere."]}, "run_times": ["structure search with the learned potential PET-MAD and D3 (96 atoms): 169 s on 16 vCPUs (AMD EPYC).", "r²SCAN+rVV10 potentials and edges of a bulk crystal in our DFT code (3 atoms): 14 s on 16 vCPUs (AMD EPYC).", "HSE06 band edges of a bulk crystal in our DFT code (3 atoms): 74 s on 16 vCPUs (AMD EPYC).", "r²SCAN+rVV10 relaxation of a slab in our DFT code, 3 runs (60 to 96 atoms): 239 to 9,008 s each on 16 vCPUs (AMD EPYC).", "r²SCAN+rVV10 single point of a slab in our DFT code, 2 runs (60 to 96 atoms): 198 to 1,935 s each on 16 vCPUs (AMD EPYC).", "r²SCAN+rVV10 relaxation of a slab in our DFT code (36 atoms): 112 s on 16 vCPUs (AMD EPYC).", "r²SCAN+rVV10 single point of a slab in our DFT code (36 atoms): 28 s on 16 vCPUs (AMD EPYC)."]}